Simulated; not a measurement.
{"property": "local vibrational modes of a defect", "host": "wurtzite AlN", "formula": "AlN", "defect": "an interstitial O", "symbol": "O_i", "charge": "0", "space_group_of_the_host": "P6_3mc", "series": ["Local modes of an interstitial atom in wurtzite AlN", "Local modes of O_i in wurtzite AlN, by charge", "Local modes of O_i(0) across hosts"], "method": "Every value is calculated by DFT, and not measured, in the plane-wave PAW program VASP 6.6.1, and is in the meta-GGA r²SCAN unless it's under another method's name. The cell has 72 sites, on the lattice of r²SCAN in our DFT code, with one mean-value k-point, a cutoff of 500 eV and the PAW files Al, N_GW_new and O_GW_new. Each run began with a rough one in PBEsol. The form and spin that it starts from were the lowest at this charge in HSE06, in a search of many sites, shapes and spins in our DFT code, in which this charge is stable for some Fermi levels. That leaves out states whose carrier spreads into the host's bands. Such a search misses a lower form in about 4% of cases. r²SCAN relaxed that start, and moved the light atom (O#1) by ±0.02 Å along three axes. The other force constants began as the perfect supercell's in r²SCAN, with guessed springs for new bonds. Those that a local mode needs were then calculated, by further moves along it, until at least 95% of it lay along calculated moves. That analysis is by our own code. To compare methods, the screened hybrid HSE06 and the GGAs PBEsol and RPBE were each set to relax the defect in that cell, and to move it there along the highest of those modes, up to three (only the highest of a degenerate set), allowing for a small change in their shape. All keep that one lattice. Each method's own would change its values. There is no dispersion term, spin–orbit coupling, temperature or zero-point expansion of the lattice.", "lab_check": "For modes of heavier atoms, r²SCAN passed a check against 45 measured lines in semiconductors, with none in an oxide. It found no mode for one. Its harmonic values of the rest were 2.0% off on average and 9% at worst, and its changes between defects in one host were 8% off, with the right sign in 269 of the 270 that were over 3%. HSE06 was about 2% off, and PBEsol and RPBE 3 to 4% too low. Over both H and heavier atoms, 45 isotope shifts were 4.6% off. Most of the measured lines were read in abstracts, reviews and tables, and no mode in a gap of the host's bands was among them.", "known_error": "In 95 defects in oxides, nitrides and other crystals with wide gaps, a cell of about twice this size changed local modes by 0.5% on average and 2.6% at most, but for one that relaxed otherwise. A 2×2×2 k-mesh changed those of about 120 defects by 0.2% on average and 3% at most. Harder PAW files at 950 eV changed 115 defects' modes by 0.5% on average and 7% at most. Moving every atom changed three defects' by at most 0.2%. A mode near a band's edge can count as local in one cell and not in another, and one can be missed if it's weakly localised, above all in a gap, or if it lies mostly on a displaced neighbour. Under 1,000 cm⁻¹ HSE06's values, which come from its forces, are now and then rough. ", "definitions": "A local mode here lies outside the perfect crystal's phonon bands (over 1% above their top, or in a gap and 2.5% clear of them), and has at least 30% of its kinetic energy on the light atoms and their neighbours. The defect's other atoms may have modes of their own, which are given apart, and only where they were calculated and lie over 2% above the bands. The point group is that of the atoms within about 3 Å of the defect, to 0.05 Å. Modes that it makes degenerate are given as one, at their mean, since the cell's shape and its k-points can split them, and can lower the point group too. Wavenumbers are harmonic unless they're called anharmonic, and are for each element's commonest isotope. Whether a mode shows in infrared absorption or Raman scattering isn't calculated. A light atom's force constants and own wavenumbers are with every other atom held, along its three principal axes, and aren't lines of a spectrum. Its quartiles are those of the wavenumbers among which its kinetic energy along that axis is shared once all atoms move. Inside the host's bands these are rough, since they rest mostly on the perfect crystal's force constants, and are no sharp lines. A small v is a vacancy.", "structure_in_r²SCAN": {"shape": "One O lies 0.94 Å from a 4-fold site of N, with 1 N at 1.47 Å and 2 Al at 1.74 to 1.82 Å. Of the host's other atoms, these have drawn apart: Al–N from 1.90 to 2.91 Å.", "point_group": "Cs", "atoms_Å": {"O#1": "0.000 0.000 0.000", "N#2": "0.667 -0.382 1.254", "Al#3": "0.477 -0.271 -1.652", "Al#4": "-1.060 0.612 1.351"}, "largest_force_left_eV/Å": 0.003}, "electrons_in_r²SCAN": {"net_spin_μB": 0, "least_gap_within_one_spin_at_the_k_point_eV": 5.5, "energies_of_other_net_spins_above_it_unrelaxed_eV": {"2 μB": 5.17}}, "top_of_the_host's_phonon_bands_in_r²SCAN": "898 cm⁻¹, from the force constants of a perfect cell of 160 sites. Those lack the long-range field of the longest longitudinal optical waves, which may lie higher, or in a gap. Without that field a gap among the optical bands can also close, and a mode in it then isn't listed.", "local_modes": [{"r²SCAN_wavenumber_cm⁻¹": 1053, "degeneracy": 1, "lies": "17% above the host's phonon bands", "shares_of_its_kinetic_energy": {"O#1": 0.6, "N#2": 0.32, "Al#3": 0.04}, "moves_for_a_longest_of_1": {"O#1": "-0.11 0.06 -0.99", "N#2": "0.45 -0.26 0.59", "Al#3": "-0.09 0.05 0.17", "Al#4": "-0.07 0.04 0.07"}, "changes_of_bonds_with_those_moves": {"O#1–N#2": 1.68, "O#1–Al#3": -1.1, "O#1–Al#4": 0.76}, "direction_of_O#1's_move": "7° from the c axis", "isotopes_in_r²SCAN": [{"change": "¹⁸O in place of ¹⁶O at O#1", "wavenumber_cm⁻¹": 1018, "shift_cm⁻¹": -35.1}, {"change": "¹⁵N in place of ¹⁴N at N#2", "wavenumber_cm⁻¹": 1042, "shift_cm⁻¹": -11.1}], "by_method_cm⁻¹": {"r²SCAN": 1053, "HSE06": 1118, "PBEsol": 1029, "RPBE": 1016}, "methods'_range_as_%_of_their_mean": 9.7}], "light_atoms_in_r²SCAN": [{"atom": "O#1", "neighbours_Å": {"N#2": 1.47, "Al#3": 1.74, "Al#4": 1.823}, "principal_axes": [{"axis": "-0.01 0.00 1.00", "force_constant_eV/Å²": 44.5, "own_wavenumber_cm⁻¹": 870, "quartiles_cm⁻¹": [550, 1050, 1050]}, {"axis": "0.87 -0.50 0.01", "force_constant_eV/Å²": 19.0, "own_wavenumber_cm⁻¹": 568, "quartiles_cm⁻¹": [370, 470, 730]}, {"axis": "0.50 0.87 0.00", "force_constant_eV/Å²": 3.18, "own_wavenumber_cm⁻¹": 232, "quartiles_cm⁻¹": [170, 170, 260]}]}], "bonds_by_method_Å": {"O#1–N#2": {"r²SCAN": 1.47, "HSE06": 1.443, "PBEsol": 1.465, "RPBE": 1.479}}, "host_crystal": {"primitive_cell_Å": ["3.1071 0.0000 0.0000", "-1.5536 2.6908 0.0000", "0.0000 0.0000 4.9789"], "supercell_matrices": {"72 sites": [[-3, -1, -1], [3, 1, -1], [0, -3, 1]]}}, "run_times": ["r²SCAN relaxation, force constants and local modes, in VASP, in the small cell (73 atoms): 1,504 s on 16 vCPUs (AMD EPYC).", "HSE06 relaxation and displacements, in VASP, in the small cell (73 atoms): 407 s on 16 vCPUs (AMD EPYC).", "PBEsol relaxation and displacements, in VASP, in the small cell (73 atoms): 92 s on 16 vCPUs (AMD EPYC).", "RPBE relaxation and displacements, in VASP, in the small cell (73 atoms): 109 s on 16 vCPUs (Intel Xeon).", "r²SCAN single point at another spin, in VASP, in the small cell (73 atoms): 87 s on 16 vCPUs (AMD EPYC)."]}